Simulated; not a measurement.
{"title": "Ordered monolayers of R–COOH (R = undec-10-enyl) on bare Mo(110)", "method": "Plane-wave PAW DFT in VASP 6.6.1, at 0 K with no vibrations. rev-vdW-DF2 relaxed the structures, and r²SCAN+rVV10, optB88-vdW and BEEF-vdW are single points on those. The three vdW-DFs use VASP's recommended PAW datasets at 500 eV, and r²SCAN+rVV10 harder ones at 600 eV. The single points have real-space projectors, a dipole correction and on a metal a finer mesh of k-points than the relaxations. Smearing is Gaussian, of 0.15 eV on a metal and otherwise 0.03, and energies are extrapolated to none. At each density, rigid molecules with extended chains were packed from random starts, the learned potential PET-MAD-S with D3 relaxed and varied the best of those, and DFT relaxed the lowest few. The free molecule is the lowest of up to four conformers, with its chain extended. A second search on the potential began from the lowest arrangements of the heads and their protons that it had found with ethyl tails.", "known_errors": "This kind of calculation missed our marks against measured monolayers, each of which was compared at its measured density, or else at the one with the lowest energy per molecule. For 33 layers the change of work function was off by 0.5 to 0.6 eV (69 to 87%, by the functional), mostly too negative, which is about as poor as guessing one value. Only 8 of those were measured from a clean face, and there rev-vdW-DF2 was off by 0.4 eV (56%). The tilts of 22 were off by 23° (109%), mostly too large. The thicknesses of 13 were off by 18%, and the densities of 18 by 19%, both mostly too small. The energies are unchecked. A second, harder search of 55 random layers found a packing over 0.1 eV lower for 3 of them, by up to 0.3 eV (16%). It moved their changes of work function, which depend strongly on the packing, by about 0.14 eV (12%) on average, and by up to 1.6 eV. Finer k-points moved 16 layers' energies by at most 0.02 eV (0.3% on average). The layer is a perfect crystal with at most three molecules in its cell, on a flat face. So small a cell can space the heads unevenly, which overstates a layer's crowding. A real layer has disordered chains, domains and pinholes, and may rebuild the face, as thiolates do on Cu, Ag and Au by binding adatoms. The search started from the stated form of the head, with acidic protons free to move, so another form may be lower. No barrier to forming the layer, or to its falling apart, was calculated. The energies leave out the entropy that a gas loses on binding, and any solvent, so they don't by themselves say which density forms. ", "face": {"name": "bare Mo(110)", "made": "The slab was cut from the bulk crystal, with 4 atomic layers. The lowest 2 are held at the bulk's places. It keeps the lattice constants of r²SCAN+rVV10, and was relaxed again in each layer's own cell."}, "molecule": {"formula": "C₁₂H₂₂O₂", "smiles": "OC(=O)CCCCCCCCCC=C", "R": "undec-10-enyl"}, "equation": "R–COOH → RCOO* + ½ H₂", "notation": "* marks what is on the face, and a negative energy is downhill from the clean face and the gas. A tilt is from the face's normal, and the thickness runs from the clean face's highest atom to each molecule's highest, both other than H, and is averaged over the cell's molecules. The change of work function is that of the vacuum level over the face, against that under the slab.", "layers": [{"molecules_per_nm²": 4.77, "area_per_molecule_Å²": 21.0, "molecules_in_the_cell": 1, "k_points": "9×10", "energy_of_the_equation_per_molecule_eV": {"rev-vdW-DF2": -3.13, "r²SCAN+rVV10": -3.3, "optB88-vdW": -3.52, "BEEF-vdW": -2.34}, "energy_per_area_in_rev-vdW-DF2_eV_per_nm²": -14.9, "change_of_work_function_eV": {"rev-vdW-DF2": -0.54, "r²SCAN+rVV10": -0.56, "optB88-vdW": -0.47, "BEEF-vdW": -0.35}, "work_function_of_the_clean_slab_eV": {"rev-vdW-DF2": 4.83, "r²SCAN+rVV10": 4.76, "optB88-vdW": 4.85, "BEEF-vdW": 4.79}, "tilt_of_each_tail_degrees": [35], "thickness_Å": 13.4, "gauche_bonds_within_the_cell's_tails": 0, "each_molecule's_bonds_to_the_face_Å": ["O–Mo 2.13, O–Mo 2.14, O–Mo 2.17, O–Mo 2.22, C–Mo 2.37, C–Mo 2.53"], "packings_relaxed_with_the_potential": 228, "DFT's_other_packings_above_it_eV_per_molecule": [0.06, 0.15], "notes_on_the_results": {"doubts": ["A carboxylate has bent over, and binds through its carbon too, with two single C–O bonds. Its dipole is unlike the upright form's."]}}, {"molecules_per_nm²": 4.09, "area_per_molecule_Å²": 24.5, "molecules_in_the_cell": 2, "k_points": "5×8", "energy_of_the_equation_per_molecule_eV": {"rev-vdW-DF2": -3.12, "r²SCAN+rVV10": -3.28, "optB88-vdW": -3.5, "BEEF-vdW": -2.34}, "energy_per_area_in_rev-vdW-DF2_eV_per_nm²": -12.8, "change_of_work_function_eV": {"rev-vdW-DF2": -0.53, "r²SCAN+rVV10": -0.56, "optB88-vdW": -0.47, "BEEF-vdW": -0.36}, "work_function_of_the_clean_slab_eV": {"rev-vdW-DF2": 4.84, "r²SCAN+rVV10": 4.77, "optB88-vdW": 4.85, "BEEF-vdW": 4.8}, "tilt_of_each_tail_degrees": [46, 44], "thickness_Å": 12.1, "gauche_bonds_within_the_cell's_tails": 0, "each_molecule's_bonds_to_the_face_Å": ["O–Mo 2.15, O–Mo 2.16, O–Mo 2.19, O–Mo 2.19, C–Mo 2.28, C–Mo 2.64", "O–Mo 2.13, O–Mo 2.17, O–Mo 2.18, O–Mo 2.28, C–Mo 2.34, C–Mo 2.47"], "packings_relaxed_with_the_potential": 238, "DFT's_other_packings_above_it_eV_per_molecule": [0.14, 0.14], "notes_on_the_results": {"doubts": ["A carboxylate has bent over, and binds through its carbon too, with two single C–O bonds. Its dipole is unlike the upright form's."]}}, {"molecules_per_nm²": 3.58, "area_per_molecule_Å²": 28.0, "molecules_in_the_cell": 1, "k_points": "8×8", "energy_of_the_equation_per_molecule_eV": {"rev-vdW-DF2": -3.16, "r²SCAN+rVV10": -3.33, "optB88-vdW": -3.52, "BEEF-vdW": -2.41}, "energy_per_area_in_rev-vdW-DF2_eV_per_nm²": -11.3, "change_of_work_function_eV": {"rev-vdW-DF2": -0.6, "r²SCAN+rVV10": -0.65, "optB88-vdW": -0.55, "BEEF-vdW": -0.43}, "work_function_of_the_clean_slab_eV": {"rev-vdW-DF2": 4.86, "r²SCAN+rVV10": 4.76, "optB88-vdW": 4.85, "BEEF-vdW": 4.79}, "tilt_of_each_tail_degrees": [52], "thickness_Å": 11.0, "gauche_bonds_within_the_cell's_tails": 0, "each_molecule's_bonds_to_the_face_Å": ["O–Mo 2.14, O–Mo 2.16, O–Mo 2.19, O–Mo 2.21, C–Mo 2.28, C–Mo 2.57"], "packings_relaxed_with_the_potential": 238, "DFT's_other_packings_above_it_eV_per_molecule": [0.0, 0.01, 0.02], "notes_on_the_results": {"doubts": ["A carboxylate has bent over, and binds through its carbon too, with two single C–O bonds. Its dipole is unlike the upright form's."]}}], "between_the_densities": {"molecules_per_nm²_with_the_lowest_energy_per_molecule": {"rev-vdW-DF2": 3.58, "r²SCAN+rVV10": 3.58, "optB88-vdW": 3.58, "BEEF-vdW": 3.58}, "one_density_is_within_0.05_eV_of_the_lowest_in_every_method": true, "energy_of_each_added_molecule_eV": {"from 3.58 to 4.09 per nm²": {"rev-vdW-DF2": -2.8, "r²SCAN+rVV10": -2.9, "optB88-vdW": -3.3, "BEEF-vdW": -1.9}, "from 4.09 to 4.77 per nm²": {"rev-vdW-DF2": -3.1, "r²SCAN+rVV10": -3.4, "optB88-vdW": -3.6, "BEEF-vdW": -2.4}}, "note": "An added molecule's energy is a small difference between two layers, which magnifies their errors several times."}, "structure_of_one_layer": {"molecules_per_nm²": 4.77, "cell_Å": [[0.908, 5.134, 0.0], [-3.63, 2.567, 0.0], [0.0, 0.0, 42.0]], "atoms_Å": ["Mo -2.72 3.85 1.00 held", "Mo -1.82 5.13 3.22 held", "Mo -1.80 1.29 5.44", "Mo -0.92 2.53 7.80", "Mo 0.00 3.85 1.00 held", "Mo 0.00 0.00 3.22 held", "Mo -2.72 3.85 5.47", "Mo -1.88 5.15 7.59", "Mo -1.82 1.28 1.00 held", "Mo -0.91 2.57 3.22 held", "Mo -0.01 3.85 5.44", "Mo 0.01 -0.01 7.54", "O 1.97 1.39 9.34", "C 0.73 1.92 9.62", "O -0.35 1.10 9.34", "C 0.59 2.57 10.98", "C 1.73 3.46 11.47", "C 1.46 3.90 12.91", "C 2.57 4.74 13.54", "C 2.27 5.11 15.00", "C 3.37 5.95 15.65", "C 3.08 6.30 17.11", "C 4.19 7.12 17.77", "C 3.91 7.43 19.25", "C 4.99 8.24 19.89", "C 5.70 7.86 20.96", "H 0.46 1.72 11.69", "H -0.36 3.13 10.99", "H 1.83 4.33 10.80", "H 2.69 2.91 11.41", "H 0.51 4.48 12.94", "H 1.28 3.01 13.53", "H 3.52 4.18 13.50", "H 2.74 5.66 12.95", "H 2.12 4.19 15.59", "H 1.31 5.66 15.05", "H 3.52 6.88 15.07", "H 4.33 5.40 15.59", "H 2.92 5.37 17.69", "H 2.13 6.85 17.18", "H 4.34 8.06 17.21", "H 5.15 6.57 17.69", "H 3.76 6.49 19.81", "H 2.95 7.99 19.31", "H 5.20 9.21 19.43", "H 5.52 6.90 21.45", "H 6.48 8.50 21.38"]}, "run_times": ["rev-vdW-DF2 relaxation of a molecule in VASP, with the learned potential PET-MAD-S choosing the steps, 4 runs (36 atoms): 355 to 685 s each on 32 vCPUs (AMD EPYC, Intel Xeon).", "single points of a molecule in VASP, in rev-vdW-DF2, optB88-vdW, BEEF-vdW (36 atoms): 365 s on 32 vCPUs (AMD EPYC).", "single points of a molecule in VASP, in r²SCAN+rVV10 (36 atoms): 386 s on 32 vCPUs (AMD EPYC).", "rev-vdW-DF2 relaxation of a molecule in VASP, with the learned potential PET-MAD-S choosing the steps (2 atoms): 160 s on 8 vCPUs (AMD EPYC).", "single points of a molecule in VASP, in rev-vdW-DF2, optB88-vdW, BEEF-vdW (2 atoms): 206 s on 8 vCPUs (AMD EPYC).", "single points of a molecule in VASP, in r²SCAN+rVV10 (2 atoms): 183 s on 8 vCPUs (AMD EPYC).", "search over packings with the learned potential PET-MAD-S and D3, 12 runs (22 to 51 atoms): 124 to 496 s each on 16 vCPUs (AMD EPYC, Intel Xeon).", "rev-vdW-DF2 relaxation in VASP, with the learned potential PET-MAD-S choosing the steps, 11 runs (12 to 47 atoms): 832 to 3,945 s each on 16 vCPUs (AMD EPYC, Intel Xeon).", "single points in VASP, in rev-vdW-DF2, optB88-vdW, BEEF-vdW, 6 runs (12 to 47 atoms): 2,320 to 6,617 s each on 16 vCPUs (AMD EPYC).", "single points in VASP, in r²SCAN+rVV10, 6 runs (12 to 98 atoms): 1,374 to 6,812 s each on 32 vCPUs (AMD EPYC, Intel Xeon).", "single points in VASP, in rev-vdW-DF2, with spin (47 atoms): 885 s on 16 vCPUs (Intel Xeon).", "search over packings with the learned potential PET-MAD-S and D3, 6 runs (48 to 98 atoms): 302 to 1,008 s each on 32 vCPUs (AMD EPYC, Intel Xeon).", "rev-vdW-DF2 relaxation in VASP, with the learned potential PET-MAD-S choosing the steps, 7 runs (51 to 98 atoms): 749 to 3,499 s each on 32 vCPUs (AMD EPYC, Intel Xeon).", "single points in VASP, in rev-vdW-DF2, optB88-vdW, BEEF-vdW, 4 runs (51 to 98 atoms): 1,884 to 5,364 s each on 32 vCPUs (AMD EPYC, Intel Xeon).", "single points in VASP, in rev-vdW-DF2, with spin, 2 runs (51 to 98 atoms): 618 to 2,274 s each on 32 vCPUs (AMD EPYC)."]}